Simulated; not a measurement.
{"formula": "Ge2P2S6", "space_group": "P2_1/c", "property": "effective masses", "method": {"name": "r²SCAN without spin–orbit coupling or phonons, as the bare bands' conductivity masses, averaged over each edge's carriers at 300 K", "program": "The DFT code and BoltzTraP2 26.3.1", "known_error": "In our tests against HSE06 with spin–orbit coupling, r²SCAN's mean masses were 8% off for the electrons of 12 semiconductors and 13% off for the holes of nine, which were mostly too light."}, "notes": ["A carrier's mass is the harmonic mean over directions.", "The distance to the next band is the least at one k-point, among the states within 0.1 eV of the edge.", "Coordinates of k are in the reciprocal axes of the conventional cell.", "The remaining notes are on the crystal's structure and ground state.", "The gap in r²SCAN is typically 20 to 30% too narrow, by our tests."], "structure": {"cell": {"a": 6.346, "b": 7.65, "c": 11.441, "beta": 123.63}, "sites": [["Ge", "4e", 0.2522, 0.1827, 0.2061], ["P", "4e", 0.3734, 0.6021, 0.4231], ["S", "4e", 0.1416, 0.0094, 0.732], ["S", "4e", 0.1818, 0.6905, 0.5076], ["S", "4e", 0.4017, 0.2006, 0.5665]], "relaxed_in": "r²SCAN", "starting_structure": "a guess, made by putting other elements into another crystal's structure, and relaxing or resizing it with learned potentials"}, "values": {"electron_mass_mₑ": 0.88, "electron_masses_by_direction_mₑ": {"at 7° from the normal to the bc plane": 0.39, "at 7° from c": 2.0, "along b": 2.5}, "electron_density_of_states_mass_mₑ": 1.7, "effective_density_of_conduction_states_at_300_K_per_cm3": 5.6e+19, "conduction_bottom_at": "zone-boundary point k = (0.5, 0, 0)", "distance_to_the_next_conduction_band_eV": 0.19, "hole_mass_mₑ": 1.5, "hole_masses_by_direction_mₑ": {"at 17° from the normal to the bc plane": 0.69, "at 17° from c": 3.2, "along b": 3.8}, "hole_density_of_states_mass_mₑ": 2.0, "effective_density_of_valence_states_at_300_K_per_cm3": 7.3e+19, "valence_top_at": "zone-boundary point k = (0.5, 0, 0)", "distance_to_the_next_valence_band_eV": 0.17}, "ground_state": {"method": "r²SCAN", "program": "dft", "energy_above_hull_meV_per_atom": 46, "magnetic_order": "none"}, "notes_on_the_results": {"notes": ["The remaining notes are on the crystal's structure and ground state.", "Another structure of this formula, one built by analogy with a form of SnPS₃, in space group Pc, whose strongest bonds, judged by their lengths, form layers, lies 19 meV per atom below the crystal."]}, "run_times": {"this_property": ["r²SCAN single point with band energies, 6 runs (20 atoms, 24 k-points): from 10 s (bands at 40 k-points) to 31 s (bands at 320 k-points) on 16 vCPUs (AMD EPYC), summing to 2.1 min.", "BoltzTraP2, band interpolation and Boltzmann transport (20 atoms, 6 bands, 664 irreducible k-points): 21 s on 4 vCPUs (AMD EPYC).", "Together these used 36 vCPU-minutes."]}}